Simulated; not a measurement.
{"series": "Core-level shifts of the host's atoms around native defects in zinc-blende GaSb", "what_changes": "the defect, its site and its charge", "about": "These values are gathered from the members' own records, and the series may have further members that aren't given here. A pair of members is compared in the methods that have both. The methods disagree on it if two put it in opposite orders, each by more than any stated margin, and it's otherwise too close to tell if one is within that margin. Signs are counted likewise. A percentage is null where the mean size is within the margin. Agreement between methods doesn't show that they're right.", "quantities": [{"quantity": "the Ga 2p shift of the defect's own Ga, or else of the one whose bonds it changes most, or if our count of bonds finds none, of the one within 5.5 Å that has the largest initial-state shift, against its own site in the perfect crystal (or, if it's on none, the mean of the sites), in eV", "methods_and_checks": ["Each is a ΔSCF shift in VASP, with a whole core hole, on r²SCAN's structure in a cell of 216 sites, and is positive for a higher binding energy. A small v is a vacancy. This method missed its lab check: r²SCAN's shifts of hosts' atoms were a mean 56% off those measured for the same bonds at surfaces, at interfaces and in films, mostly too large at charged defects and too small at neutral ones, and its shifts of guests were 89% off. That of Si–H in silicon had the wrong sign, and no metal's line was checked. With one k-point, atoms that should be alike beside a deep defect in silicon can differ in their places and shifts, and the most shifted of them is the one given. This host's narrow gap probably gives it the same error."], "members": [{"member": "Ga_Sb(-2)", "note": "The Ga is part of the defect itself, on no site of Ga's own or sharing one, and has 4 Ga at 2.42 to 2.43 Å.", "r²SCAN": -1.68, "HSE06": -1.74, "PBEsol": -1.48}, {"member": "Ga_Sb–v_Sb(-1)", "note": "The Ga is part of the defect itself, on no site of Ga's own or sharing one, and has 4 Ga at 2.41 to 2.47 Å.", "r²SCAN": -1.34, "HSE06": -1.38, "PBEsol": -1.16}, {"member": "Sb_Ga(+2)", "note": "The Ga is on or near a site of its own, 4.4 Å from the nearest part of the defect, and has 4 Sb at 2.64 to 2.68 Å. It was chosen for its initial-state shift.", "r²SCAN": 0.42, "HSE06": 0.43, "PBEsol": 0.4}, {"member": "Sb_Ga(0)", "note": "The Ga is on or near a site of its own, 4.4 Å from the nearest part of the defect, and has 4 Sb at 2.65 Å. It was chosen for its initial-state shift.", "r²SCAN": 0.07, "HSE06": 0.06, "PBEsol": 0.08}, {"member": "v_Ga(-3)", "note": "The Ga is on or near a site of its own, 4.2 Å from the nearest part of the defect, and has 4 Sb at 2.63 to 2.68 Å. It was chosen for its initial-state shift.", "r²SCAN": -0.68, "HSE06": -0.69, "PBEsol": -0.63}, {"member": "v_Ga–v_Sb(-2)", "note": "The Ga is on or near a site of its own, 3.2 Å from the nearest part of the defect, and has 3 Sb at 2.61 to 2.62 Å. Another Ga shifts the other way, by -0.60 eV in r²SCAN. With the hole the lowest empty level lies only 0.08 eV in r²SCAN and 0.04 eV in PBEsol above the highest filled one, at this k-point, and the far atoms feel only part of the charge that they do of a hole in the perfect crystal (67% in r²SCAN and 57% in PBEsol). So some charge may have fallen towards that hole, or another final state may lie close by, and this shift is less sure.", "r²SCAN": 0.15, "HSE06": 0.27, "PBEsol": 0.09}, {"member": "v_Sb(+1)", "note": "The Ga is on or near a site of its own, 3.2 Å from the nearest part of the defect, and has 3 Sb at 2.60 to 2.61 Å. With the hole the lowest empty level lies only 0.10 eV in r²SCAN and 0.07 eV in PBEsol above the highest filled one, at this k-point, and the far atoms feel only part of the charge that they do of a hole in the perfect crystal (58% in PBEsol). So some charge may have fallen towards that hole, or another final state may lie close by, and this shift is less sure.", "r²SCAN": 0.6, "HSE06": 0.71, "PBEsol": 0.52}, {"member": "v_Sb(-1)", "note": "The Ga is on or near a site of its own, 2.1 Å from the nearest part of the defect, and has 3 Sb at 2.71 to 2.96 Å and 1 Ga at 2.84 Å. In the search for starts, the same atoms had a lower state as another defect, so this one is metastable. With the hole the lowest empty level lies only 0.19 eV in r²SCAN and 0.14 eV in PBEsol above the highest filled one, at this k-point, and the far atoms feel only part of the charge that they do of a hole in the perfect crystal (70% in PBEsol). So some charge may have fallen towards that hole, or another final state may lie close by, and this shift is less sure."}]}, {"quantity": "the Sb 3d shift of the defect's own Sb, or else of the one whose bonds it changes most, or if our count of bonds finds none, of the one within 5.5 Å that has the largest initial-state shift, against its own site in the perfect crystal (or, if it's on none, the mean of the sites), in eV", "methods_and_checks": ["Each is a ΔSCF shift in VASP, with a whole core hole, on r²SCAN's structure in a cell of 216 sites, and is positive for a higher binding energy. A small v is a vacancy. This method missed its lab check: r²SCAN's shifts of hosts' atoms were a mean 56% off those measured for the same bonds at surfaces, at interfaces and in films, mostly too large at charged defects and too small at neutral ones, and its shifts of guests were 89% off. That of Si–H in silicon had the wrong sign, and no metal's line was checked. With one k-point, atoms that should be alike beside a deep defect in silicon can differ in their places and shifts, and the most shifted of them is the one given. This host's narrow gap probably gives it the same error."], "members": [{"member": "Ga_Sb(-2)", "note": "The Sb is on or near a site of its own, 4.3 Å from the nearest part of the defect, and has 4 Ga at 2.64 to 2.69 Å. It was chosen for its initial-state shift.", "r²SCAN": -0.45, "HSE06": -0.46, "PBEsol": -0.42}, {"member": "Ga_Sb–v_Sb(-1)", "note": "The Sb is on or near a site of its own, 4.3 Å from the nearest part of the defect, and has 4 Ga at 2.65 to 2.68 Å. It was chosen for its initial-state shift.", "r²SCAN": -0.3, "PBEsol": -0.28}, {"member": "Sb_Ga(+2)", "note": "The Sb is part of the defect itself, on no site of Sb's own or sharing one, and has 4 Sb at 2.85 Å. With the hole the lowest empty level lies only 0.02 eV in r²SCAN above the highest filled one, at this k-point, and the far atoms feel only part of the charge that they do of a hole in the perfect crystal (65% in r²SCAN). So some charge may have fallen towards that hole, or another final state may lie close by, and this shift is less sure.", "r²SCAN": 1.58, "HSE06": 1.65}, {"member": "Sb_Ga(0)", "note": "The Sb is part of the defect itself, on no site of Sb's own or sharing one, and has 4 Sb at 2.90 to 2.93 Å. With the hole the far atoms feel only part of the charge that they do of a hole in the perfect crystal (33% in r²SCAN and 23% in PBEsol). So some charge may have fallen towards that hole, or another final state may lie close by, and this shift is less sure.", "HSE06": 0.34, "PBEsol": 0.33}, {"member": "v_Ga(-3)", "note": "The Sb is on or near a site of its own, 2.3 Å from the nearest part of the defect, and has 3 Ga at 2.63 to 2.64 Å.", "r²SCAN": -1.08, "PBEsol": -0.97}, {"member": "v_Ga–v_Sb(-2)", "note": "The Sb is on or near a site of its own, 2.3 Å from the nearest part of the defect, and has 3 Ga at 2.64 Å.", "r²SCAN": -0.97, "HSE06": -0.98, "PBEsol": -0.87}, {"member": "v_Ga–v_Sb(0)", "note": "The Sb is on or near a site of its own, 2.3 Å from the nearest part of the defect, and has 3 Ga at 2.63 to 2.65 Å.", "r²SCAN": -0.61, "HSE06": -0.63, "PBEsol": -0.53}, {"member": "v_Sb(+1)", "note": "The Sb is on or near a site of its own, 4.4 Å from the nearest part of the defect, and has 4 Ga at 2.61 to 2.69 Å. It was chosen for its initial-state shift.", "r²SCAN": 0.27, "PBEsol": 0.24}, {"member": "v_Sb(-1)", "note": "The Sb is on or near a site of its own, 4.3 Å from the nearest part of the defect, and has 4 Ga at 2.64 to 2.70 Å. It was chosen for its initial-state shift. In the search for starts, the same atoms had a lower state as another defect, so this one is metastable.", "r²SCAN": -0.36, "HSE06": -0.35, "PBEsol": -0.35}]}]}